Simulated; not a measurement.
{"property": "binding of a point defect to a dislocation", "host": "W", "host_structure": "bcc", "dislocation": "1/2⟨111⟩ 71° mixed dislocation", "burgers_vector": "1/2⟨111⟩, 2.73 Å long", "line": "⟨111⟩", "glide_plane": "{110}", "defect": "Zn in place of W", "series": ["Substitutes for W, and its vacancy, at the 1/2⟨111⟩ 71° mixed dislocation in W, by defect", "Zn in place of W at the dislocations of W, by dislocation", "Substitutional Zn at the 1/2⟨111⟩ 71° mixed dislocation in bcc elements, by host"], "definition": "The defect's energy in the perfect crystal less that at its best place found at the core, each over the same cell without it, so that a positive value means attraction. The defect is defined by the atoms added and removed, and may take any shape.", "cell": "A periodic cell of 609 atoms, 8.2 Å long along the line, has two straight dislocations of opposite sign. Each lies 22 Å from the nearest other, and the cell was strained to cancel its mean normal stresses across the line, which leaves shear stresses of up to 0.9 GPa. One dislocation takes the defect.", "method": "Plane-wave PAW DFT in our DFT code, at 0 K, with no vibrations or spin–orbit coupling. Every run has a cutoff of 330 eV (the middle of its fade, and below the program's default for many elements), with our DFT code's larger frozen core for W, and Gaussian smearing of 0.25 eV. PBEsol relaxed the structures, at its own lattice. The values in r²SCAN and RPBE are single points on those, scaled to each one's own volume. Each supercell's energy follows our DFT code's search for lower electronic states, magnetic ones included. The reference is a perfect supercell of 216 atoms with the same length along the line. Forces are under 0.02 eV/Å, with the atoms over 11 Å across the line from the defect held, on a 1×1×2 k-mesh that is shifted by a quarter step. Half-shifted meshes of 2×2×8 and 3×3×8 in the two cells, run from the same moments with no new search, change PBEsol's binding by -0.03 eV, which is added to each method's value. They also decide between places within 0.08 eV.", "search": "At the core the learned potential PET-MAD made 31 relaxations, from unlike sites and from random leaps. DFT relaxed 5 structures: the lowest of those and some sites picked for their strain or bonding. The perfect crystal was searched likewise, with 1 in DFT.", "known_errors": "This kind of calculation narrowly missed its check against measurements. r²SCAN gave 9 of 13 bindings within a factor of 1.5 (median error 18%), while H in Al, N in Fe, O in Ta and Ag in Al were 36 to 70% too weak. Differences between like cases had 13 of 16 signs right, but a median error of 53%, where 50% was allowed. That covers only the hosts Al, Fe, Ni, Cu, Ag, Ta and W. In a test with embedded-atom potentials, this cell bound a vacancy 9% more strongly in W and 9% more strongly in Fe than a cell over twice as wide. In 5 DFT repeats, a line at least half as long again changed the binding by 0.015 eV (3%) on average. In 11 random cases, a search twice as wide and from another seed changed none by over 0.03 eV (3%). On nine bindings in Al, Cu, Mo and W, eight of them in smaller cells, r²SCAN in VASP differed by 0.012 eV (2%) on average, and by at most 0.035 eV (9%). On 27 in Al, Nb and Ta it differed by 0.029 eV (4%) on average, and most for Fe, whose moments differed too: by 0.12 eV (14%) in Ta, and by 0.23 eV in Nb, where our DFT code found no binding. In 58 tests of r²SCAN, PBEsol and RPBE on small cells, these settings gave forces within 0.5% of those at 600 eV with the default cores.", "binding_energy_eV": {"PBEsol": 0.94, "r²SCAN": 0.98, "RPBE": 0.82}, "agreement": "All find attraction. They span 0.16 eV, or 18% of their mean size.", "by_place": {"about": "PBEsol's binding at each unlike place that it relaxed, on the relaxations' mesh, plus the finer meshes' change of the best place's binding. So the other rows can be 0.1 eV off.", "columns": ["x from the core's middle (Å)", "y", "the clean site's volume (% over the crystal's)", "nearest atoms", "binding (eV)"], "rows": [[-1.2, -0.5, -3.1, "11 W at 2.48–3.05 Å", 0.94], [1.2, -0.5, -2.9, "11 W at 2.48–3.05 Å", 0.92], [-1.6, 1.9, 13.0, "11 W at 2.69–3.28 Å", 0.56], [0.0, -2.8, -5.1, "14 W at 2.62–3.10 Å", 0.24], [-16.2, 0.2, -0.1, "14 W at 2.74–3.12 Å", 0.05, "between the dislocations"]]}, "structures_in_PBEsol": {"about": "Of the main states. Atoms are given in Å from the guest, with z along the line, and at the core y normal to {110}. The crystal's nearest neighbours are 2.73 Å apart. A Löwdin charge depends on its basis, and suits only a comparison of the two places.", "clean_core": {"atoms_unlike_the_crystal's_by_common_neighbour_analysis_in_2.73_ang_of_line": {"other": 4}}, "at_the_core": {"ang_from_the_core's_middle": 1.3, "side": "the extra half-plane's (compressed)", "clean_site's_Voronoi_volume_percent_over_the_crystal's": -3.1, "nearest_atoms": "11 W at 2.48–3.05 Å", "ang_off_its_site": 0.05, "host_atoms_that_moved_over_0.3_bonds": 0, "Lowdin_charge_e": 1.11, "moment_added_to_the_cell_muB": 0.0, "atoms": ["Zn 0.00 0.00 0.00", "W 2.30 0.04 0.94", "W -2.35 0.16 -0.81", "W 1.18 -2.25 -0.87", "W 0.00 -0.01 -2.70", "W -0.35 2.36 1.29", "W -1.28 -2.19 1.00", "W 0.01 0.01 2.74", "W -0.37 2.33 -1.44", "W 2.29 0.03 -1.76", "W -2.34 0.15 1.90", "W -1.27 -2.18 -1.72", "W 1.17 -2.24 1.84", "W 2.86 2.41 -0.25", "W -3.16 2.48 0.27"]}, "in_the_perfect_crystal": {"nearest_atoms": "14 W at 2.75–3.12 Å", "ang_off_its_site": 0.0, "host_atoms_that_moved_over_0.3_bonds": 0, "Lowdin_charge_e": 1.11, "moment_added_to_the_cell_muB": 0.0, "atoms": ["Zn 0.00 0.00 0.00", "W -1.30 -2.24 0.92", "W -2.59 0.00 -0.92", "W 2.59 0.00 0.92", "W 1.30 -2.25 -0.92", "W 1.30 2.25 -0.92", "W -1.30 2.25 0.92", "W 0.00 0.00 -2.76", "W 0.00 0.00 2.76", "W 1.27 -2.20 1.80", "W -1.27 2.20 -1.80", "W -1.27 -2.20 -1.80", "W -2.55 0.00 1.80", "W 2.55 0.00 -1.80", "W 1.27 2.21 1.80"]}}, "run_times": ["PBEsol relaxation of the host alone in the dipole's cell, with a search for lower electronic states, in our DFT code (609 atoms): 134 s on one H200.", "a search of a defect's sites and shapes, with the learned potential PET-MAD, 2 runs (216 to 609 atoms): 57 to 113 s each on 16 vCPUs (AMD EPYC).", "PBEsol relaxation of the defect in the dipole's cell, with a search for lower electronic states, in our DFT code, 5 runs (609 atoms): 121 to 131 s each on one H100.", "PBEsol single point of the host alone in the dipole's cell, on a finer mesh, in our DFT code (609 atoms): 82 s on one H100.", "PBEsol single point of the defect in the dipole's cell, on a finer mesh, in our DFT code, 2 runs (609 atoms): 90 s each on one H100.", "r²SCAN single point of the defect in the dipole's cell, with a search for lower electronic states, in our DFT code (609 atoms): 193 s on one H100.", "r²SCAN single point of the host alone in the dipole's cell, with a search for lower electronic states, in our DFT code (609 atoms): 190 s on one H200.", "RPBE single point of the defect in the dipole's cell, with a search for lower electronic states, in our DFT code (609 atoms): 106 s on one H100.", "RPBE single point of the host alone in the dipole's cell, with a search for lower electronic states, in our DFT code (609 atoms): 99 s on one H100.", "PBEsol relaxation of the host alone in the perfect supercell, with a search for lower electronic states, in our DFT code (216 atoms): 1,036 s on 8 vCPUs (AMD EPYC).", "PBEsol relaxation of the defect in the perfect supercell, with a search for lower electronic states, in our DFT code (216 atoms): 1,591 s on 8 vCPUs (AMD EPYC).", "PBEsol single point of the host alone in the perfect supercell, on a finer mesh, in our DFT code (216 atoms): 25 s on one H200.", "PBEsol single point of the defect in the perfect supercell, on a finer mesh, in our DFT code (216 atoms): 26 s on one H200.", "r²SCAN single point of the defect in the perfect supercell, with a search for lower electronic states, in our DFT code (216 atoms): 2,024 s on 8 vCPUs (Intel Xeon).", "r²SCAN single point of the host alone in the perfect supercell, with a search for lower electronic states, in our DFT code (216 atoms): 1,299 s on 8 vCPUs (AMD EPYC).", "RPBE single point of the defect in the perfect supercell, with a search for lower electronic states, in our DFT code (216 atoms): 1,490 s on 8 vCPUs (AMD EPYC).", "RPBE single point of the host alone in the perfect supercell, with a search for lower electronic states, in our DFT code (216 atoms): 767 s on 8 vCPUs (AMD EPYC)."]}